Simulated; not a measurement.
{"series": "Competing phases: perovskite CaTiO₃ with n times 1 Y for Ca and 1 Al for Ti, with its cations in a quasi-random order, stress-free", "what_changes": "the share", "about": "These values are gathered from the members' own records, and the series may have further members that aren't given here. A pair of members is compared in the methods that have both. The methods disagree on it if two put it in opposite orders, each by more than any stated margin, and it's otherwise too close to tell if one is within that margin. Signs are counted likewise. A percentage is null where the mean size is within the margin. Agreement between methods doesn't show that they're right.", "quantities": [{"quantity": "its energy over the compounds into which it could split, in meV per formula unit", "methods_and_checks": ["DFT in VASP at 0 K, in small ordered cells, from structures that the learned potential PET-MAD proposed. Each functional has its own relaxations, but for HSE06, which is on the r²SCAN+rVV10 structures. For such cells it has no check against measurements. A doped cell is one arrangement in one shape of cell, either of which can decide the sign of a change."], "members": [{"member": "n = 1 in 8 formula units, Ca₇YTi₇AlO₂₄", "r²SCAN+rVV10": 24.7, "PBEsol": 20.0, "LDA": 18.9, "HSE06": 23.5}, {"member": "n = 2 in 8 formula units, Ca₆Y₂Ti₆Al₂O₂₄", "note": "As the cell repeats, its added Y and Al atoms form endless rows of sites under 4 Å apart. ", "r²SCAN+rVV10": 45.0, "PBEsol": 37.5, "LDA": 36.4, "HSE06": 44.0}, {"member": "n = 3 in 8 formula units, Ca₅Y₃Ti₅Al₃O₂₄", "note": "As the cell repeats, its added Y and Al atoms form endless sheets of sites under 4 Å apart. ", "r²SCAN+rVV10": 52.9, "PBEsol": 45.2, "LDA": 42.2, "HSE06": 54.6}, {"member": "n = 4 in 8 formula units, Ca₄Y₄Ti₄Al₄O₂₄", "note": "As the cell repeats, its added Y and Al atoms form an endless network of sites under 4 Å apart. ", "r²SCAN+rVV10": 69.1, "PBEsol": 58.4, "LDA": 55.2, "HSE06": 71.0}, {"member": "n = 6 in 8 formula units, Ca₂Y₆Ti₂Al₆O₂₄", "note": "As the cell repeats, its remaining Ca and Ti atoms form endless rows of sites under 4 Å apart. ", "r²SCAN+rVV10": 59.5, "PBEsol": 50.8, "LDA": 49.1, "HSE06": 60.2}], "agreement": {"margin": 1.5, "all methods": {"on_each_member's_sign": {"agree": 5, "disagree": 0}, "on_each_pair's_order": {"agree": 10, "disagree": 0}}, "PBEsol against r²SCAN+rVV10": {"on_each_member's_sign": {"agree": 5, "disagree": 0}, "on_each_pair's_order": {"agree": 10, "disagree": 0}, "mean_difference": -7.86, "mean_absolute_difference_as_percent_of_the_mean_size": 15.6, "mean_absolute_difference_in_changes_between_members_as_percent_of_their_mean_size": 12.8}, "LDA against r²SCAN+rVV10": {"on_each_member's_sign": {"agree": 5, "disagree": 0}, "on_each_pair's_order": {"agree": 10, "disagree": 0}, "mean_difference": -9.88, "mean_absolute_difference_as_percent_of_the_mean_size": 19.7, "mean_absolute_difference_in_changes_between_members_as_percent_of_their_mean_size": 17.7}, "HSE06 against r²SCAN+rVV10": {"on_each_member's_sign": {"agree": 5, "disagree": 0}, "on_each_pair's_order": {"agree": 10, "disagree": 0}, "mean_difference": 0.42, "mean_absolute_difference_as_percent_of_the_mean_size": 2.6, "mean_absolute_difference_in_changes_between_members_as_percent_of_their_mean_size": 8.6}}}]}